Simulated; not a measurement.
{"formula": "La2PtAu", "space_group": "Pmc2_1", "property": "Bader charges", "method": {"name": "r²SCAN, with Bader's analysis of the density", "program": "our DFT code", "known_error": "In our tests on over 100 crystals, our DFT code's and VASP's mean charges of an element differed by 0.01 e in the median, and by about 0.3 e at most, in perchlorates, where our DFT code's match a calculation with all the electrons."}, "notes": ["A Bader charge is not an oxidation state: in a salt it's usually smaller, and in an alloy it also counts how the atoms share the space.", "Our own script averages the atoms' charges, and gives any maximum of the density on a bond between two like atoms of a non-metal or metalloid to those atoms.", "Electrons between the atoms, as in an electride, count as an atom's unless the density has a maximum there.", "The values leave out spin–orbit coupling."], "values": {"mean_charges_e": {"La": 1.48, "Pt": -1.6, "Au": -1.37}, "mean_basin_volumes_Å3": {"La": 22.8, "Pt": 30.2, "Au": 29.7}}, "structure": {"cell": {"a": 4.758, "b": 5.87, "c": 7.56}, "sites": [["La", "2a", 0, 0.115, 0], ["La", "2b", 0.5, 0.402, 0.3748], ["Pt", "2a", 0, 0.4056, 0.6417], ["Au", "2b", 0.5, 0.0936, 0.7259]], "relaxed_in": "r²SCAN", "starting_structure": "a guess, made by putting other elements into another crystal's structure, and relaxing or resizing it with learned potentials"}, "ground_state": {"method": "r²SCAN", "program": "our DFT code", "energy_above_hull_meV_per_atom": 11, "magnetic_order": "none"}, "notes_on_the_results": {"notes": ["The remaining notes are on the crystal's structure and ground state.", "The crystal lies 11 meV per atom above another structure of this formula, one from our own calculations in space group Pmma."]}, "run_times": {"this_property": ["Our DFT code, r²SCAN single point with Bader charges (8 atoms, 420 k-points): 97 s on 4 vCPUs (Intel Xeon)."]}}